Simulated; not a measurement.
{"formula": "EuAcS2", "space_group": "P4/mmm", "property": "orbital make-up of the electronic states", "method": {"name": "r²SCAN+rVV10, with Löwdin's projections of the states", "program": "our DFT code", "known_error": "In our tests on 61 crystals, our DFT code and VASP agreed within 0.05 eV on a centre and 1 point on a share nine times in ten, but another choice of orbitals often changes a share by 10 to 60% of itself, and typically moves a centre by 0.1 eV, or by 0.3 for an early metal's d and 0.7 for a metal's p."}, "notes": ["Our DFT code projects the states on free atoms' orbitals, made orthogonal by Löwdin's method, and our own script averages over energy, so counts and shares are approximate.", "A shell's centre is the mean energy of the middle 80% of its filled states, over all its element's atoms, and its marks are the means around their 10% and 90% points. Its count includes its share of the bonds, so a formally empty shell has one too.", "Energies are from the Fermi level, and states are counted down to −12 eV, or −17 for Eu 5d, Ac 6d and S 3p. A shell may have gaps between its marks, so its centre is a mean and needn't be a level. Weight in a distant band can pull a mark far out, and the centre too.", "Densities of states are of both spins, and are converged to about 5%, except beside narrow peaks and in dips. Those at the Fermi level are averaged over about 0.1 eV, so beside a steep edge they take in its tail.", "The rest of the states lies in shells that aren't named, such as most elements' outer s, or in no orbital, as between the atoms. Most metals' empty p shells aren't projected on, so their neighbours' counts and shares take in part of that weight.", "The d shells of Eu and Ac are wide enough to take in part of the neighbours' states, so their weight in the filled states and at the Fermi level can be too high.", "The f shell of Ac is empty in the free atom, so its count is mixed in from other states, and its weight in the filled states and at the Fermi level depends much on the projection.", "These states are calculated without spin–orbit coupling, which would split Eu 4f.", "The remaining notes are on the crystal's structure and ground state.", "r²SCAN puts Eu's filled 4f levels too high, which narrows the gap of a compound of divalent Eu or closes it, and its volume can be 5% too small."], "caution": "The crystal's structure or ground state is in some doubt; see the notes after the results.", "structure": {"cell": {"a": 4.229, "c": 5.974}, "sites": [["Eu", "1a", 0, 0, 0], ["Ac", "1d", 0.5, 0.5, 0.5], ["S", "1b", 0, 0, 0.5], ["S", "1c", 0.5, 0.5, 0]], "relaxed_in": "r²SCAN+rVV10", "starting_structure": "a guess, made by putting other elements into another crystal's structure, and relaxing or resizing it with learned potentials"}, "values": {"filled_shells": {"Eu 5d": {"electrons_per_atom": 1.5, "centre_eV": null, "lower_mark_eV": null, "upper_mark_eV": -0.5}, "Eu 4f": {"electrons_per_atom": 6.9, "centre_eV": -0.67, "lower_mark_eV": -0.8, "upper_mark_eV": -0.6}, "Ac 6d": {"electrons_per_atom": 2.1, "centre_eV": null, "lower_mark_eV": null, "upper_mark_eV": -0.5}, "Ac 5f": {"electrons_per_atom": 0.4, "centre_eV": -4.11, "lower_mark_eV": -5.4, "upper_mark_eV": -0.7}, "S 3p": {"electrons_per_atom": 4.5, "centre_eV": -4.62, "lower_mark_eV": -5.6, "upper_mark_eV": -3.9}}, "states_at_the_fermi_level_per_eV_per_atom": 0.31, "mean_states_per_eV_per_atom_in_ranges_from_the_fermi_level": {"−1.5 to 0 eV": 1.33, "−0.3 to 0 eV": 0.29, "0 to 0.3 eV": 0.36, "0 to 1.5 eV": 0.49}, "shares_at_the_fermi_level_percent": {"Ac 6d": 42, "Eu 5d": 29, "Eu 4f": 11, "Ac 5f": 7, "S 3p": 6, "the rest": 4}, "states_at_the_fermi_level_per_eV_per_atom_of_its_element": {"Eu 5d": 0.37, "Eu 4f": 0.14, "Ac 6d": 0.53, "Ac 5f": 0.091, "S 3p": 0.037}}, "ground_state": {"method": "r²SCAN+rVV10", "program": "our DFT code", "energy_above_hull_meV_per_atom": 12, "magnetic_order": "antiferromagnetic"}, "notes_on_the_results": {"notes": ["Part of Eu 5d lies far down, among the s bands, which pull its lower mark down to −14.3 eV, and can pull its centre too, which comes out at −4.89 eV, so neither is given as a value.", "Part of Ac 6d lies far down, among the s bands, which pull its lower mark down to −12.6 eV, and can pull its centre too, which comes out at −4.42 eV, so neither is given as a value.", "Within 1.5 eV of the Fermi level the density of states, per eV and atom and averaged over about 0.1 eV, is highest (7.55) at −0.65 eV. It stays above half of that from −0.78 to −0.58 eV. Within 1.5 eV of the Fermi level it is lowest (0.014) at the lower end of that range.", "The remaining notes are on the crystal's structure and ground state.", "r²SCAN+rVV10 can choose the wrong magnetic order in a metal."]}, "run_times": {"this_property": ["Our DFT code, r²SCAN+rVV10 single point with density of states (8 atoms, 270 k-points, 1,408-point k-mesh for the density of states, spin-polarised): 58 s on 16 vCPUs (Intel Xeon)."]}}